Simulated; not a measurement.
{"material": "Fm-3m MgSe(100) on P-3m1 CaMg₂As₂(0001)", "family": "junctions of semiconductors and insulators", "design": {"substrate": "CaMg2As2", "film": "MgSe", "fit": 1}, "method": "One abrupt interface between two stoichiometric slabs in vacuum, at 0 K, with the film strained to the substrate. Indices are on the axes of each space group's standard setting. Each crystal was relaxed beforehand in r²SCAN+rVV10 in VASP. The learned potential PET-MAD ranked its faces and endings, and with D3 chose the arrangement, and but for magnetic metals and some other magnets set the film's thinning and inner displacements and each slab's far face, which DFT holds as they are. r²SCAN+rVV10 in our DFT code (PAW, 480 eV, dipole correction) relaxed up to 6 Å on each side of the interface, and the same atoms of each slab alone, for up to three pairs of endings. The values are those of the pair with the highest work of separation less the cost of its two cuts, which is the potential's less what the bare slabs gain in DFT. Band edges are those of the unstrained bulk crystals in HSE06, plus any spin–orbit shift from r²SCAN in VASP, lined up by the atoms' potentials in each slab's middle, and followed to the interface along any field there.", "check_against_measurements": {"summary": "The valence offsets were compared with published measurements on 103 pairs, whatever face was measured, and the conduction offsets on 40, many of them derived from measured gaps. They were 0.91 and 0.93 eV off (root mean square). Half of the valence offsets were within 0.38 eV, but 19 missed by over 1 eV, and the worst by 3.9 eV. Sorted afterwards, those with a face that is said to be made neutral by a partly filled plane, or with a warning of a field, did no better than predicting no change, and those with a gap of over 6 eV were about 1.2 eV off. The work and the dipole are unchecked. About a fifth of the library was added after this comparison: most of its magnets, ordered alloys and semimetals, every crystal of over 24 atoms, and those with Pr, Nd or a noble gas.", "properties": {"valence offset": {"bar": "missed, with a mean error in a change of 0.92 eV, against a bar of 0.35 and 1.76 for predicting no change", "least_change_taken_as_resolved": "0.95 eV"}, "conduction offset": {"bar": "missed, with a mean error in a change of 0.70 eV, against a bar of 0.35 and 1.42 for predicting no change", "least_change_taken_as_resolved": "0.95 eV"}}}, "known_limit": "Our DFT code often warns that a k-mesh, which is shifted off Γ, lacks the crystal's symmetry. For 107 bulk crystals with that warning, the HSE06 gaps were within 0.1 eV of VASP's. Its effect on the slabs is untested.", "warnings": ["Nothing tests how far the two crystals would react in time, or whether this interface could be grown. Other faces, endings or oxygen contents can give very different values."], "substrate": {"formula": "CaMg2As2", "space_group": "P-3m1", "lattice_lengths_A": [4.335, 4.335, 7.099], "face": "(0001)", "cells_in_the_ending": 1, "outer_planes_before_relaxing": "Mg, As at 0.8 Å, Ca at 2.6 Å", "on_the_relaxed_bare_face": "each element's outermost atom lies at a depth of 0.0 Å for Mg, 0.6 Å for As and 2.5 Å for Ca", "hse06_gap_eV": 1.84, "r2scan_rvv10_gap_without_spin_orbit_coupling_eV": 1.64, "spin_orbit_coupling_included": true, "bare_ionisation_energy_eV": 3.96, "bare_electron_affinity_eV": 2.11}, "film": {"formula": "MgSe", "space_group": "Fm-3m", "lattice_lengths_A": [5.451, 5.451, 5.451], "face": "(100)", "cells_in_the_ending": 1, "outer_planes_before_relaxing": "MgSe, MgSe at 2.7 Å", "on_the_relaxed_bare_face": "each element's outermost atom lies at a depth of 0.0 Å for Se and 0.3 Å for Mg", "note": "The lattice lengths are the unstrained crystal's, and the bare levels the strained film's.", "hse06_gap_eV": 2.54, "r2scan_rvv10_gap_without_spin_orbit_coupling_eV": 2.47, "spin_orbit_coupling_included": true, "bare_ionisation_energy_eV": 5.53, "bare_electron_affinity_eV": 2.99}, "fit": "8 cells of MgSe(100) on 7 of CaMg₂As₂(0001), with [01-1] along [1-100], in 113.9 Å² and 217 atoms; the film is strained by −1.6% and −2.6% in the plane and +1.4% along its normal", "values": {"valence_offset_eV": -1.21, "conduction_offset_eV": -0.52, "work_of_separation_J_per_m2": 0.67, "shortest_distance_across_A": 2.67, "interface_dipole_eV": 0.36, "alignment": "staggered (type II), with the lower conduction edge in MgSe and the higher valence edge in CaMg₂As₂"}, "standard_errors": {}, "definitions": {"valence_offset_eV": "The film's valence edge less the substrate's.", "conduction_offset_eV": "The film's conduction edge less the substrate's.", "work_of_separation_J_per_m2": "The energy to part the interface into two relaxed slabs, with the film still strained.", "shortest_distance_across_A": "The shortest distance between an atom of the substrate and one of the film.", "interface_dipole_eV": "How far joining raises the film's levels against the substrate's, from where a common vacuum level puts them."}, "search": ["the learned potential PET-MAD, with D3's dispersion, relaxed 32 placings, and has a work of separation of 0.78 J/m² for this one", "CaMg₂As₂ ends, before relaxing and in one cell of its face, in Mg, As at 0.8 Å, Ca at 2.6 Å", "MgSe ends, before relaxing and in one cell of its face, in MgSe, MgSe at 2.7 Å"], "other_endings": [], "bonding": "shortest distance across 2.67 Å (Se–Mg, the film's atom first); contacts within 1.17 times their covalent radii and 0.7 Å of both atoms' shortest: Se–Mg 5.3 per nm² at 2.67–2.98 Å, Mg–As 2.6 per nm² at 2.86–2.96 Å, Mg–Mg 3.5 per nm² at 3.23–3.27 Å", "structure": {"cell_A": [[0.0, 7.509, 0.0], [-15.174, -3.755, 0.0], [0.0, 0.0, 51.84]], "symbols": "Mg As Ca As Mg Mg As Ca As Mg Mg As Ca As Mg Mg As Ca As Mg Mg As Ca As Mg Mg As Ca As Mg Mg As Ca As Mg Mg As Ca As Mg Mg As Ca As Mg Mg As Ca As Mg Mg As Ca As Mg Mg As Ca As Mg Mg As Ca As Mg Mg As Ca As Mg Mg As Ca As Mg Mg As Ca As Mg Mg As Ca As Mg Mg As Ca As Mg Mg As Ca As Mg Mg As Ca As Mg Mg As Ca As Mg Mg Se Mg Se Mg Se Mg Se Mg Se Mg Se Mg Se Mg Se Mg Se Mg Se Mg Se Mg Se Mg Se Mg Se Mg Se Mg Se Mg Se Mg Se Mg Se Mg Se Mg Se Mg Se Mg Se Mg Se Mg Se Mg Se Mg Se Mg Se Mg Se Mg Se Mg Se Mg Se Mg Se Mg Se Mg Se Mg Se Mg Se Mg Se Mg Se Mg Se Mg Se Mg Se Mg Se Mg Se Mg Se Mg Se Mg Se Mg Se Mg Se Mg Se Mg Se Mg Se Mg Se Mg Se Mg Se Mg Se", "substrate_atoms": 105, "positions_from_the_learned_potential_A": [[-10.84, 1.26, 6.73], [-13.01, 2.51, 7.35], [-13.0, 0.0, 9.18], [-10.84, 1.25, 10.93], [-13.01, 2.5, 11.75], [-10.84, 1.25, 13.65], [-13.01, 2.5, 14.47], [-13.01, -0.0, 16.25], [-10.84, 1.25, 18.03], [-13.01, 2.5, 18.84], [-10.84, 1.25, 20.75], [-13.01, 2.5, 21.55], [-13.01, 0.01, 23.36], [-10.89, 1.24, 25.23], [-13.0, 2.62, 25.83], [-6.51, 1.26, 6.73], [-8.67, 2.51, 7.35], [-8.67, 0.0, 9.18], [-6.5, 1.25, 10.93], [-8.67, 2.5, 11.75], [-6.5, 1.25, 13.65], [-8.67, 2.5, 14.47], [-8.67, -0.0, 16.25], [-6.5, 1.25, 18.03], [-8.67, 2.5, 18.84], [-6.5, 1.25, 20.75], [-8.68, 2.5, 21.54], [-8.67, 0.01, 23.33], [-6.63, 1.24, 25.17], [-8.77, 2.6, 25.81], [-8.67, 5.01, 6.73], [-10.84, -1.25, 7.35], [-10.84, 3.76, 9.18], [-8.67, 5.01, 10.93], [-10.84, -1.25, 11.75], [-8.67, 5.01, 13.65], [-10.84, -1.25, 14.47], [-10.84, 3.75, 16.25], [-8.67, 5.01, 18.03], [-10.84, -1.25, 18.84], [-8.67, 5.01, 20.75], [-10.84, -1.25, 21.55], [-10.85, 3.77, 23.3], [-8.58, 5.02, 24.95], [-10.75, -1.28, 25.79], [-2.17, 1.26, 6.73], [-4.34, 2.51, 7.35], [-4.33, 0.0, 9.18], [-2.17, 1.25, 10.93], [-4.34, 2.5, 11.75], [-2.17, 1.25, 13.65], [-4.34, 2.5, 14.47], [-4.34, -0.0, 16.25], [-2.17, 1.25, 18.03], [-4.34, 2.5, 18.84], [-2.17, 1.25, 20.75], [-4.34, 2.5, 21.54], [-4.33, -0.01, 23.31], [-2.27, 1.26, 24.98], [-4.46, 2.52, 25.81], [-4.34, 5.01, 6.73], [-6.5, -1.25, 7.35], [-6.5, 3.76, 9.18], [-4.34, 5.01, 10.93], [-6.5, -1.25, 11.75], [-4.34, 5.01, 13.65], [-6.5, -1.25, 14.47], [-6.5, 3.75, 16.25], [-4.34, 5.01, 18.03], [-6.5, -1.25, 18.84], [-4.34, 5.01, 20.75], [-6.5, -1.25, 21.54], [-6.5, 3.75, 23.31], [-4.21, 4.99, 25.11], [-6.37, -1.25, 25.8], [-13.01, -2.5, 6.73], [-0.0, 2.51, 7.35], [-15.17, -3.75, 9.18], [-13.01, -2.5, 10.93], [0.0, 2.5, 11.75], [-13.01, -2.5, 13.65], [0.0, 2.5, 14.47], [0.0, 0.0, 16.25], [-13.01, -2.5, 18.03], [0.0, 2.5, 18.84], [-13.01, -2.5, 20.75], [-0.0, 2.51, 21.55], [-15.17, -3.74, 23.31], [-13.02, -2.47, 24.98], [-0.12, 2.48, 25.79], [-0.0, 5.01, 6.73], [-2.17, 6.26, 7.35], [-2.16, 3.76, 9.18], [-15.17, 1.25, 10.93], [-2.17, 6.26, 11.75], [0.0, 5.01, 13.65], [-2.17, 6.26, 14.47], [-2.17, 3.75, 16.25], [0.0, 5.01, 18.03], [-2.17, 6.26, 18.84], [0.0, 5.01, 20.75], [-2.16, 6.25, 21.54], [-2.17, 3.76, 23.32], [-15.11, 1.24, 25.22], [-2.07, 6.34, 25.81], [-11.06, 4.7, 44.88], [-12.96, 2.82, 45.11], [-12.95, 2.82, 42.35], [-11.06, 4.7, 42.23], [-11.06, 4.7, 39.51], [-12.95, 2.82, 39.51], [-12.95, 2.82, 36.75], [-11.06, 4.7, 36.75], [-11.06, 4.7, 33.98], [-12.95, 2.82, 33.98], [-12.95, 2.78, 31.3], [-11.06, 4.69, 31.28], [-11.05, 0.98, 28.21], [-12.96, 2.85, 28.47], [-11.06, 0.94, 44.88], [-12.96, -0.94, 45.11], [-12.95, -0.93, 42.35], [-11.06, 0.94, 42.23], [-11.06, 0.95, 39.51], [-12.95, -0.93, 39.51], [-12.95, -0.93, 36.75], [-11.06, 0.95, 36.75], [-11.06, 0.95, 33.98], [-12.95, -0.93, 33.98], [-12.95, -0.88, 31.2], [-11.05, 0.96, 31.17], [-11.09, 4.71, 28.73], [-12.95, -0.92, 28.43], [-14.85, -2.81, 44.88], [-1.58, 6.57, 45.11], [-1.57, 6.58, 42.35], [-14.85, -2.81, 42.23], [-14.85, -2.81, 39.51], [-1.57, 6.58, 39.51], [-1.57, 6.58, 36.75], [-14.85, -2.81, 36.75], [-14.85, -2.81, 33.98], [-1.57, 6.58, 33.98], [-1.58, 6.54, 31.28], [-14.85, -2.82, 31.28], [-14.87, 0.98, 28.25], [-1.61, 6.59, 28.44], [-14.85, 0.94, 44.88], [-1.58, 2.82, 45.11], [-1.57, 2.82, 42.35], [-14.85, 0.94, 42.23], [-14.85, 0.95, 39.51], [-1.57, 2.82, 39.51], [-1.57, 2.82, 36.75], [-14.85, 0.95, 36.75], [-14.85, 0.95, 33.98], [-1.57, 2.82, 33.98], [-1.55, 2.86, 31.22], [-14.86, 0.96, 31.17], [-14.8, -2.8, 28.72], [-1.51, 2.8, 28.37], [-3.47, 0.94, 44.88], [-5.37, -0.94, 45.11], [-5.37, -0.93, 42.35], [-3.47, 0.94, 42.23], [-3.47, 0.95, 39.51], [-5.37, -0.93, 39.51], [-5.37, -0.93, 36.75], [-3.47, 0.95, 36.75], [-3.47, 0.95, 33.98], [-5.37, -0.93, 33.98], [-5.39, -0.93, 31.25], [-3.46, 0.94, 31.23], [-3.51, 4.71, 28.42], [-5.43, -0.96, 28.4], [-3.47, 4.7, 44.88], [-5.37, 2.82, 45.11], [-5.37, 2.82, 42.35], [-3.47, 4.7, 42.23], [-3.47, 4.7, 39.51], [-5.37, 2.82, 39.51], [-5.37, 2.82, 36.75], [-3.47, 4.7, 36.75], [-3.47, 4.7, 33.98], [-5.37, 2.82, 33.98], [-5.35, 2.81, 31.25], [-3.48, 4.7, 31.17], [-3.41, 0.95, 28.61], [-5.3, 2.8, 28.41], [-7.27, 0.94, 44.88], [-9.16, -0.94, 45.11], [-9.16, -0.93, 42.35], [-7.26, 0.94, 42.23], [-7.26, 0.95, 39.51], [-9.16, -0.93, 39.51], [-9.16, -0.93, 36.75], [-7.26, 0.95, 36.75], [-7.26, 0.95, 33.98], [-9.16, -0.93, 33.98], [-9.18, -0.89, 31.21], [-7.25, 0.94, 31.15], [-7.33, 4.7, 28.64], [-9.22, -0.95, 28.37], [-7.27, 4.7, 44.88], [-9.16, 2.82, 45.11], [-9.16, 2.82, 42.35], [-7.26, 4.7, 42.23], [-7.26, 4.7, 39.51], [-9.16, 2.82, 39.51], [-9.16, 2.82, 36.75], [-7.26, 4.7, 36.75], [-7.26, 4.7, 33.98], [-9.16, 2.82, 33.98], [-9.15, 2.78, 31.29], [-7.28, 4.69, 31.24], [-7.22, 0.96, 28.31], [-9.13, 2.84, 28.44]], "relaxed_positions_A": [[-10.84, 1.26, 6.73], [-13.01, 2.51, 7.35], [-13.0, 0.0, 9.18], [-10.84, 1.25, 10.93], [-13.01, 2.5, 11.75], [-10.84, 1.25, 13.65], [-13.01, 2.5, 14.47], [-13.01, 0.0, 16.25], [-10.84, 1.25, 18.03], [-13.01, 2.5, 18.84], [-10.84, 1.25, 20.75], [-13.01, 2.5, 21.56], [-13.01, 0.01, 23.36], [-10.89, 1.23, 25.27], [-13.0, 2.64, 25.86], [-6.51, 1.26, 6.73], [-8.67, 2.51, 7.35], [-8.67, 0.0, 9.18], [-6.5, 1.25, 10.93], [-8.67, 2.5, 11.75], [-6.5, 1.25, 13.65], [-8.67, 2.5, 14.47], [-8.67, 0.0, 16.25], [-6.5, 1.25, 18.03], [-8.67, 2.5, 18.84], [-6.5, 1.25, 20.75], [-8.68, 2.5, 21.57], [-8.66, 0.0, 23.34], [-6.66, 1.23, 25.25], [-8.78, 2.62, 25.85], [-8.67, 5.01, 6.73], [-10.84, -1.25, 7.35], [-10.84, 3.76, 9.18], [-8.67, 5.01, 10.93], [-10.84, -1.25, 11.75], [-8.67, 5.01, 13.65], [-10.84, -1.25, 14.47], [-10.84, 3.75, 16.25], [-8.67, 5.01, 18.03], [-10.84, -1.25, 18.84], [-8.67, 5.01, 20.75], [-10.84, -1.25, 21.57], [-10.85, 3.77, 23.31], [-8.57, 5.03, 25.02], [-10.76, -1.29, 25.82], [-2.17, 1.26, 6.73], [-4.34, 2.51, 7.35], [-4.33, 0.0, 9.18], [-2.17, 1.25, 10.93], [-4.34, 2.5, 11.75], [-2.17, 1.25, 13.65], [-4.34, 2.5, 14.47], [-4.34, 0.0, 16.25], [-2.17, 1.25, 18.03], [-4.34, 2.5, 18.84], [-2.17, 1.25, 20.75], [-4.35, 2.5, 21.57], [-4.32, -0.02, 23.33], [-2.28, 1.27, 25.04], [-4.47, 2.5, 25.86], [-4.34, 5.01, 6.73], [-6.5, -1.25, 7.35], [-6.5, 3.76, 9.18], [-4.34, 5.01, 10.93], [-6.5, -1.25, 11.75], [-4.34, 5.01, 13.65], [-6.5, -1.25, 14.47], [-6.5, 3.75, 16.25], [-4.34, 5.01, 18.03], [-6.5, -1.25, 18.84], [-4.34, 5.01, 20.75], [-6.49, -1.25, 21.57], [-6.51, 3.74, 23.32], [-4.18, 4.99, 25.22], [-6.37, -1.27, 25.85], [-13.01, -2.5, 6.73], [-0.0, 2.51, 7.35], [-15.17, -3.75, 9.18], [-13.01, -2.5, 10.93], [0.0, 2.5, 11.75], [-13.01, -2.5, 13.65], [0.0, 2.5, 14.47], [0.0, 0.0, 16.25], [-13.01, -2.5, 18.03], [0.0, 2.5, 18.84], [-13.01, -2.5, 20.75], [-0.0, 2.51, 21.57], [-15.16, -3.74, 23.31], [-13.02, -2.46, 25.03], [-0.11, 2.47, 25.83], [-0.0, 5.01, 6.73], [-2.17, 6.26, 7.35], [-2.16, 3.76, 9.18], [-15.17, 1.25, 10.93], [-2.17, 6.26, 11.75], [0.0, 5.01, 13.65], [-2.17, 6.26, 14.47], [-2.17, 3.75, 16.25], [0.0, 5.01, 18.03], [-2.17, 6.26, 18.84], [0.0, 5.01, 20.75], [-2.16, 6.25, 21.56], [-2.18, 3.75, 23.34], [-15.1, 1.23, 25.27], [-2.04, 6.36, 25.86], [-11.06, 4.71, 44.95], [-12.96, 2.83, 45.18], [-12.95, 2.83, 42.42], [-11.06, 4.71, 42.3], [-11.06, 4.71, 39.58], [-12.95, 2.84, 39.58], [-12.95, 2.84, 36.82], [-11.06, 4.71, 36.82], [-11.06, 4.71, 34.05], [-12.95, 2.84, 34.05], [-12.95, 2.79, 31.33], [-11.06, 4.7, 31.34], [-11.05, 1.0, 28.11], [-12.96, 2.85, 28.52], [-11.06, 0.96, 44.95], [-12.96, -0.92, 45.18], [-12.95, -0.92, 42.42], [-11.06, 0.96, 42.3], [-11.06, 0.96, 39.58], [-12.95, -0.92, 39.58], [-12.95, -0.92, 36.82], [-11.06, 0.96, 36.82], [-11.06, 0.96, 34.05], [-12.95, -0.92, 34.05], [-12.95, -0.85, 31.24], [-11.05, 0.98, 31.29], [-11.09, 4.73, 28.77], [-12.95, -0.89, 28.51], [-14.85, -2.8, 44.95], [-1.58, 6.59, 45.18], [-1.57, 6.59, 42.42], [-14.85, -2.8, 42.3], [-14.85, -2.8, 39.58], [-1.57, 6.59, 39.58], [-1.57, 6.59, 36.82], [-14.85, -2.8, 36.82], [-14.85, -2.8, 34.05], [-1.57, 6.59, 34.05], [-1.58, 6.54, 31.31], [-14.85, -2.8, 31.33], [-14.86, 0.99, 28.12], [-1.59, 6.6, 28.5], [-14.85, 0.96, 44.95], [-1.58, 2.83, 45.18], [-1.57, 2.83, 42.42], [-14.85, 0.96, 42.3], [-14.85, 0.96, 39.58], [-1.57, 2.84, 39.58], [-1.57, 2.84, 36.82], [-14.85, 0.96, 36.82], [-14.85, 0.96, 34.05], [-1.57, 2.84, 34.05], [-1.55, 2.88, 31.23], [-14.86, 0.98, 31.28], [-14.8, -2.78, 28.76], [-1.5, 2.83, 28.44], [-3.47, 0.96, 44.95], [-5.37, -0.92, 45.18], [-5.37, -0.92, 42.42], [-3.47, 0.96, 42.3], [-3.47, 0.96, 39.58], [-5.37, -0.92, 39.58], [-5.37, -0.92, 36.82], [-3.47, 0.96, 36.82], [-3.47, 0.96, 34.05], [-5.37, -0.92, 34.05], [-5.39, -0.92, 31.27], [-3.45, 0.95, 31.28], [-3.54, 4.74, 28.26], [-5.44, -0.93, 28.47], [-3.47, 4.71, 44.95], [-5.37, 2.83, 45.18], [-5.37, 2.83, 42.42], [-3.47, 4.71, 42.3], [-3.47, 4.71, 39.58], [-5.37, 2.84, 39.58], [-5.37, 2.84, 36.82], [-3.47, 4.71, 36.82], [-3.47, 4.71, 34.05], [-5.37, 2.84, 34.05], [-5.36, 2.82, 31.28], [-3.49, 4.71, 31.23], [-3.4, 0.96, 28.64], [-5.31, 2.82, 28.48], [-7.27, 0.96, 44.95], [-9.16, -0.92, 45.18], [-9.16, -0.92, 42.42], [-7.26, 0.96, 42.3], [-7.26, 0.96, 39.58], [-9.16, -0.92, 39.58], [-9.16, -0.92, 36.82], [-7.26, 0.96, 36.82], [-7.26, 0.96, 34.05], [-9.16, -0.92, 34.05], [-9.18, -0.86, 31.23], [-7.25, 0.96, 31.25], [-7.34, 4.72, 28.68], [-9.23, -0.92, 28.44], [-7.27, 4.71, 44.95], [-9.16, 2.83, 45.18], [-9.16, 2.83, 42.42], [-7.26, 4.71, 42.3], [-7.26, 4.71, 39.58], [-9.16, 2.84, 39.58], [-9.16, 2.84, 36.82], [-7.26, 4.71, 36.82], [-7.26, 4.71, 34.05], [-9.16, 2.84, 34.05], [-9.15, 2.78, 31.32], [-7.28, 4.7, 31.3], [-7.21, 0.99, 28.15], [-9.14, 2.84, 28.5]], "largest_force_eV_per_A": 0.026}, "run_times": ["structure search with the learned potential PET-MAD and D3 (217 atoms): 275 s on 16 vCPUs (AMD EPYC).", "r²SCAN+rVV10 potentials and edges of a bulk crystal in our DFT code, 2 runs (2 to 5 atoms): 5 to 8 s each on 16 vCPUs (AMD EPYC).", "HSE06 band edges of a bulk crystal in our DFT code, 2 runs (2 to 5 atoms): 6 to 8 s each on 16 vCPUs (AMD EPYC).", "r²SCAN+rVV10 relaxation of a slab in our DFT code, 3 runs (105 to 217 atoms): 115 to 895 s each on 16 vCPUs (AMD EPYC, Intel Xeon).", "r²SCAN+rVV10 single point of a slab in our DFT code, 3 runs (105 to 217 atoms): 120 to 989 s each on 16 vCPUs (Intel Xeon)."]}